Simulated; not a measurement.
{"series": "Thermal ALD on TaSi₂(10-12) from TaI5", "what_changes": "the co-reactant", "about": "These values are gathered from the members' own records, and the series may have further members that aren't given here. A pair of members is compared in the methods that have both. The methods disagree on it if two put it in opposite orders, each by more than any stated margin, and it's otherwise too close to tell if one is within that margin. Signs are counted likewise. A percentage is null where the mean size is within the margin. Agreement between methods doesn't show that they're right.", "quantities": [{"quantity": "the lowest temperature at which the film grows, limited or not, in K", "methods_and_checks": ["Our own mean-field simulations of thermal ALD on one face of the film, every 25 °C from 50 to 650 °C, with rate constants from plane-wave DFT: rev-vdW-DF2's structures and vibrations, and each functional's single points. Doses are 10 Pa of the precursor for 2 s and 100 Pa of each co-reactant for 10 s. optB88-vdW is close kin to rev-vdW-DF2, and RPBE has no dispersion, which can give a molecule a false barrier to landing. The model has only the film's own surface and buries free carbon only where a quantity says so, so it can miss the decomposition that ends a real window. It assumes that by-products never return, so that an uphill cycle can run, that a dose of Si or B limits itself, and that just one layer of a compound film can react in a cycle, and mixes freely. It also assumes that H and a co-reactant's own species don't crowd the precursor's, though in DFT's layers they do. Many windows rest on that, so a note gives rev-vdW-DF2's value with shared crowding where it differs. Each cycle has its own list of steps, whose choice can change a carbon-bearing precursor's growth hundreds of times, and decide whether there is any. A full layer can jam, since a step's products need their whole size in it, which can give a false lack of growth. Growth can be very sensitive to those sizes: making one residue 7% smaller cut one cycle's a hundredfold, and giving fragments that differ only in H their own sizes, in place of one, moved some onsets by over 200 K, in several functionals alike. Growth counts as the film's where it's near its composition, the precursor doesn't go on depositing with its residues, and no one foreign solid stays favoured, with over one atom a nm² of its foreign elements on the face, through all the doses (in unlimited growth, the precursor's) of the last cycle, or of most of the last ones where they swing. One usually is after some dose, so a real film may be impure. Growth doesn't count as self-limited where a longer dose of the precursor, or of a co-reactant with Al or Zn, was found to raise the deposit steeply, to several layers. All four functionals put every checked deposition from a halide, a carbonyl or RuO4 too far uphill, by about half of its enthalpy's mean size, so a lack of growth, or etching, may be false even where they agree. This model missed our pass mark against published processes (70% of each outcome right, and temperatures within 50 K, better than guessing their median and 75% in order). So did an earlier version, whose cases guided its changes. It ran at its own doses, on flat faces, and is fitted to no case, but wasn't built blind to any. Growth counted, self-limited or not, at any temperature that the paper tried, unless one foreign solid stayed favoured. The figures are rev-vdW-DF2's. Its new cases are too few for a pass. Of 6 processes that grew the metal, it grew it in 3, but all of those are just old cases with one more dose. In 6 that grew an oxide or a nitride, it grew no metal, but nothing else either. For 7 precursors, its temperatures of decomposition were a mean 219 K from the published ones (42% of the absolute temperature; +162 K with its sign), or 120 K (23%; +40 K) if their carbon can become graphite, against 85 K for guessing their median. Many of the published ones are only upper bounds, and one is disputed. On the old cases, which are no test of the changes, it grew the metal in 19 of the 24 that did (RPBE in 4, and rev-vdW-DF2 in 2 if every adsorbate crowds every other), and wrongly in 3 of the 11 that didn't. It was off by 78 K (16%; +58 K) in 18 lowest reported temperatures of growth, against 47 K for guessing, and by 267 K (50%; +255 K) in 8 of decomposition, or 126 K (24%; +37 K) with graphite, against 86 K. Temperatures outside 50 to 650 °C count as those ends, and without graphite 9 of the 15 precursors didn't decompose below 650 °C. Most of the processes that grew the metal burn the ligands of Ru, Rh or Ir, and none confirms the model's growth from a chloride, or of a silicide or an aluminide. The model also missed our pass mark on published processes for Co, Cu, Ni, Pt, W and four nitrides, with no silicide or aluminide among them. They were listed beforehand, but the model was then changed after runs on closely related cycles, and a few weren't calculated. In rev-vdW-DF2 it grew the metal in 13 of 15 that did (7 if every adsorbate crowds every other, and 4 in RPBE), though two of those were only a Cu precursor's own decomposition. The count stayed at 13 until more of nitrogen's steps were added, which made it 14, but that came after these results had been seen, so the gain is no test. It grew the metal in just 2 of 12 more that had been set aside as poorer tests. It grew a conducting nitride in 2 of 10 that did, and only from 450 °C. Of 28 that gave an oxide, another nitride or nothing, it wrongly grew the conductor in 11 (4 with that crowding), and nothing in 14. With O₂ or O₃ as the only co-reactant, all 12 processes of Co, Cu, Ni and W really gave oxides, but it gave the metal in 7. It was off by a mean 122 K (23% of the absolute temperature; +89 K with its sign) in 11 lowest reported temperatures of growth, most of all on the nitrides, against 79 K for guessing their median. In 11 temperatures of decomposition, many only bounds and none on Cu or Ni, it was off by 264 K (51%; +264 K), or 135 K (26%; +84 K) with graphite, against 66 K. Those figures count as 650 °C the 2 that didn't grow below that, and the 7 that didn't decompose (1 with graphite)."], "members": [{"member": "Si2Cl6 and then H2", "note": "None up to 923 K in rev-vdW-DF2, r²SCAN+rVV10, optB88-vdW and RPBE. Any metal from the precursor by itself grows at this compound face's rates, though it would soon cover the face, so such growth may be false. TaI4 leaves as fast as its vapour pressure in the model allows at 150 °C in rev-vdW-DF2; 125 to 150 °C in r²SCAN+rVV10; 200 °C in optB88-vdW. That rate is an upper bound, and the pressure can be several powers of ten off, so any etching, onset or end of growth there is unsure. In rev-vdW-DF2 TaI5's dose is over 10,000 times its vapour pressure at 50 °C, so it would probably just condense there. The model doesn't let it, so any growth there may be false. In rev-vdW-DF2 at 350 to 400 °C a dose converts or removes nearly all of the main solid in the one layer within reach, so with a deeper reach it might go on."}, {"member": "Si2H6", "note": "None up to 923 K in rev-vdW-DF2 and r²SCAN+rVV10. Any metal from the precursor by itself grows at this compound face's rates, though it would soon cover the face, so such growth may be false. TaI4 leaves as fast as its vapour pressure in the model allows at 150 to 200 °C in rev-vdW-DF2; 125 to 200 °C in r²SCAN+rVV10; 200 to 275 °C in optB88-vdW. That rate is an upper bound, and the pressure can be several powers of ten off, so any etching, onset or end of growth there is unsure. In rev-vdW-DF2 TaI5's dose is over 10,000 times its vapour pressure at 50 °C, so it would probably just condense there. The model doesn't let it, so any growth there may be false. Whether the film grows up to 400 °C in rev-vdW-DF2 is reversed if a metal atom can join or leave the film with one halogen, as at a kink. In rev-vdW-DF2 at 250 to 400 °C a dose converts or removes nearly all of the main solid in the one layer within reach, so with a deeper reach it might go on. Near or below the simulated amounts of Si*, DFT's layers rebuild the face or react, so their saturation is unsure, and a real face may go on reacting.", "optB88-vdW": 498.0, "RPBE": 623.0}, {"member": "Si3H8", "note": "None up to 923 K in rev-vdW-DF2 and r²SCAN+rVV10. With shared crowding, 573 K. Any metal from the precursor by itself grows at this compound face's rates, though it would soon cover the face, so such growth may be false. TaI4 leaves as fast as its vapour pressure in the model allows at 150 to 200 °C in rev-vdW-DF2; 125 to 200 °C in r²SCAN+rVV10; 200 to 275 °C in optB88-vdW. That rate is an upper bound, and the pressure can be several powers of ten off, so any etching, onset or end of growth there is unsure. In rev-vdW-DF2 TaI5's dose is over 10,000 times its vapour pressure at 50 °C, so it would probably just condense there. The model doesn't let it, so any growth there may be false. Whether the film grows up to 400 °C in rev-vdW-DF2 is reversed if a metal atom can join or leave the film with one halogen, as at a kink. In rev-vdW-DF2 at 250 to 400 °C a dose converts or removes nearly all of the main solid in the one layer within reach, so with a deeper reach it might go on. Near or below the simulated amounts of Si*, DFT's layers rebuild the face or react, so their saturation is unsure, and a real face may go on reacting.", "optB88-vdW": 498.0, "RPBE": 623.0}, {"member": "SiCl4 and then H2", "note": "None up to 923 K in rev-vdW-DF2, r²SCAN+rVV10, optB88-vdW and RPBE. Any metal from the precursor by itself grows at this compound face's rates, though it would soon cover the face, so such growth may be false. TaI4 leaves as fast as its vapour pressure in the model allows at 150 °C in rev-vdW-DF2; 125 to 150 °C in r²SCAN+rVV10; 200 °C in optB88-vdW. That rate is an upper bound, and the pressure can be several powers of ten off, so any etching, onset or end of growth there is unsure. In rev-vdW-DF2 TaI5's dose is over 10,000 times its vapour pressure at 50 °C, so it would probably just condense there. The model doesn't let it, so any growth there may be false. In rev-vdW-DF2 at 350 to 400 °C a dose converts or removes nearly all of the main solid in the one layer within reach, so with a deeper reach it might go on."}, {"member": "SiH2Cl2", "note": "None up to 923 K in rev-vdW-DF2, r²SCAN+rVV10, optB88-vdW and RPBE. Any metal from the precursor by itself grows at this compound face's rates, though it would soon cover the face, so such growth may be false. TaI4 leaves as fast as its vapour pressure in the model allows at 150 to 200 °C in rev-vdW-DF2; 125 to 200 °C in r²SCAN+rVV10; 175 to 275 °C in optB88-vdW. That rate is an upper bound, and the pressure can be several powers of ten off, so any etching, onset or end of growth there is unsure. In rev-vdW-DF2 TaI5's dose is over 10,000 times its vapour pressure at 50 °C, so it would probably just condense there. The model doesn't let it, so any growth there may be false. Whether the film grows up to 400 °C in rev-vdW-DF2 is reversed if a metal atom can join or leave the film with one halogen, as at a kink. In rev-vdW-DF2 at 250 to 400 °C a dose converts or removes nearly all of the main solid in the one layer within reach, so with a deeper reach it might go on. Near or below the simulated amounts of SiCl*, DFT's layers rebuild the face or react, so their saturation is unsure, and a real face may go on reacting."}, {"member": "SiH2I2", "note": "None up to 923 K in rev-vdW-DF2, r²SCAN+rVV10 and optB88-vdW. Any metal from the precursor by itself grows at this compound face's rates, though it would soon cover the face, so such growth may be false. TaI4 leaves as fast as its vapour pressure in the model allows at 150 to 200 °C in rev-vdW-DF2; 125 to 200 °C in r²SCAN+rVV10; 175 to 275 °C in optB88-vdW. That rate is an upper bound, and the pressure can be several powers of ten off, so any etching, onset or end of growth there is unsure. In rev-vdW-DF2 TaI5's dose is over 10,000 times its vapour pressure at 50 °C, so it would probably just condense there. The model doesn't let it, so any growth there may be false. Whether the film grows up to 400 °C in rev-vdW-DF2 is reversed if a metal atom can join or leave the film with one halogen, as at a kink. In rev-vdW-DF2 at 250 to 400 °C a dose converts or removes nearly all of the main solid in the one layer within reach, so with a deeper reach it might go on. Near or below the simulated amounts of Si*, DFT's layers rebuild the face or react, so their saturation is unsure, and a real face may go on reacting.", "RPBE": 773.0}, {"member": "SiH3CH3", "note": "None up to 923 K in rev-vdW-DF2, r²SCAN+rVV10 and optB88-vdW. The cycles already deposit from 598 K in rev-vdW-DF2 (solid C), 848 K in r²SCAN+rVV10 (solid C) and 598 K in optB88-vdW (solid C), and only the favouring of that solid keeps this from counting. How much of it would form wasn't calculated. Any metal from the precursor by itself grows at this compound face's rates, though it would soon cover the face, so such growth may be false. At 650 °C in rev-vdW-DF2 the deposit rises in step with the precursor's dose, though the precursor alone deposits almost nothing. That run has only the shared steps, and may crowd the precursor's own O, N or Si differently, so either result may be false. TaI4 leaves as fast as its vapour pressure in the model allows at 150 °C in rev-vdW-DF2; 125 °C in r²SCAN+rVV10; 200 to 225 °C in optB88-vdW. That rate is an upper bound, and the pressure can be several powers of ten off, so any etching, onset or end of growth there is unsure. In rev-vdW-DF2 TaI5's dose is over 10,000 times its vapour pressure at 50 °C, so it would probably just condense there. The model doesn't let it, so any growth there may be false. In rev-vdW-DF2 at 300 to 400 °C a dose converts or removes nearly all of the main solid in the one layer within reach, so with a deeper reach it might go on. Near or below the simulated amounts of I* and Si*, DFT's layers rebuild the face or react, so their saturation is unsure, and a real face may go on reacting.", "RPBE": 623.0}, {"member": "SiH3Cl", "note": "None up to 923 K in rev-vdW-DF2 and r²SCAN+rVV10. With shared crowding, 523 K. Any metal from the precursor by itself grows at this compound face's rates, though it would soon cover the face, so such growth may be false. TaI4 leaves as fast as its vapour pressure in the model allows at 150 to 200 °C in rev-vdW-DF2; 125 to 200 °C in r²SCAN+rVV10; 200 to 275 °C in optB88-vdW. That rate is an upper bound, and the pressure can be several powers of ten off, so any etching, onset or end of growth there is unsure. In rev-vdW-DF2 TaI5's dose is over 10,000 times its vapour pressure at 50 °C, so it would probably just condense there. The model doesn't let it, so any growth there may be false. Whether the film grows up to 400 °C in rev-vdW-DF2 is reversed if a metal atom can join or leave the film with one halogen, as at a kink. In rev-vdW-DF2 at 250 to 400 °C a dose converts or removes nearly all of the main solid in the one layer within reach, so with a deeper reach it might go on. Near or below the simulated amounts of Si* and SiCl*, DFT's layers rebuild the face or react, so their saturation is unsure, and a real face may go on reacting.", "optB88-vdW": 498.0, "RPBE": 623.0}, {"member": "SiH3N(CH3)2", "note": "None up to 923 K in rev-vdW-DF2, r²SCAN+rVV10 and optB88-vdW. The cycles already deposit from 523 K in rev-vdW-DF2 (solid Si3N4), 848 K in r²SCAN+rVV10 (solid C) and 523 K in optB88-vdW (solid Si3N4), and only the favouring of that solid keeps this from counting. How much of it would form wasn't calculated. Any metal from the precursor by itself grows at this compound face's rates, though it would soon cover the face, so such growth may be false. At 650 °C in rev-vdW-DF2 the deposit rises in step with the precursor's dose, though the precursor alone deposits almost nothing. That run has only the shared steps, and may crowd the precursor's own O, N or Si differently, so either result may be false. TaI4 leaves as fast as its vapour pressure in the model allows at 150 to 175 °C in rev-vdW-DF2; 125 °C in r²SCAN+rVV10; 200 to 250 °C in optB88-vdW. That rate is an upper bound, and the pressure can be several powers of ten off, so any etching, onset or end of growth there is unsure. In rev-vdW-DF2 TaI5's dose is over 10,000 times its vapour pressure at 50 °C, so it would probably just condense there. The model doesn't let it, so any growth there may be false. In rev-vdW-DF2 at 325 to 400 °C a dose converts or removes nearly all of the main solid in the one layer within reach, so with a deeper reach it might go on. Near or below the simulated amounts of N* and Si*, DFT's layers rebuild the face or react, so their saturation is unsure, and a real face may go on reacting.", "RPBE": 623.0}, {"member": "SiH4", "note": "None up to 923 K in rev-vdW-DF2 and r²SCAN+rVV10. Any metal from the precursor by itself grows at this compound face's rates, though it would soon cover the face, so such growth may be false. TaI4 leaves as fast as its vapour pressure in the model allows at 150 to 200 °C in rev-vdW-DF2; 125 to 200 °C in r²SCAN+rVV10; 200 to 275 °C in optB88-vdW. That rate is an upper bound, and the pressure can be several powers of ten off, so any etching, onset or end of growth there is unsure. In rev-vdW-DF2 TaI5's dose is over 10,000 times its vapour pressure at 50 °C, so it would probably just condense there. The model doesn't let it, so any growth there may be false. Whether the film grows up to 400 °C in rev-vdW-DF2 is reversed if a metal atom can join or leave the film with one halogen, as at a kink. In rev-vdW-DF2 at 250 to 400 °C a dose converts or removes nearly all of the main solid in the one layer within reach, so with a deeper reach it might go on. Near or below the simulated amounts of Si*, DFT's layers rebuild the face or react, so their saturation is unsure, and a real face may go on reacting.", "optB88-vdW": 498.0, "RPBE": 623.0}, {"member": "SiH4 and then H2", "note": "None up to 923 K in rev-vdW-DF2 and r²SCAN+rVV10. With shared crowding, 523 K. Any metal from the precursor by itself grows at this compound face's rates, though it would soon cover the face, so such growth may be false. TaI4 leaves as fast as its vapour pressure in the model allows at 150 to 200 °C in rev-vdW-DF2; 125 to 200 °C in r²SCAN+rVV10; 200 to 275 °C in optB88-vdW. That rate is an upper bound, and the pressure can be several powers of ten off, so any etching, onset or end of growth there is unsure. In rev-vdW-DF2 TaI5's dose is over 10,000 times its vapour pressure at 50 °C, so it would probably just condense there. The model doesn't let it, so any growth there may be false. Whether the film grows up to 400 °C in rev-vdW-DF2 is reversed if a metal atom can join or leave the film with one halogen, as at a kink. In rev-vdW-DF2 at 250 to 400 °C a dose converts or removes nearly all of the main solid in the one layer within reach, so with a deeper reach it might go on. Near or below the simulated amounts of Si*, DFT's layers rebuild the face or react, so their saturation is unsure, and a real face may go on reacting.", "optB88-vdW": 498.0, "RPBE": 623.0}, {"member": "SiHCl3 and then H2", "note": "None up to 923 K in rev-vdW-DF2, r²SCAN+rVV10, optB88-vdW and RPBE. Any metal from the precursor by itself grows at this compound face's rates, though it would soon cover the face, so such growth may be false. TaI4 leaves as fast as its vapour pressure in the model allows at 150 °C in rev-vdW-DF2; 125 to 150 °C in r²SCAN+rVV10; 200 °C in optB88-vdW. That rate is an upper bound, and the pressure can be several powers of ten off, so any etching, onset or end of growth there is unsure. In rev-vdW-DF2 TaI5's dose is over 10,000 times its vapour pressure at 50 °C, so it would probably just condense there. The model doesn't let it, so any growth there may be false. In rev-vdW-DF2 at 300 to 400 °C a dose converts or removes nearly all of the main solid in the one layer within reach, so with a deeper reach it might go on. Near or below the simulated amounts of Cl*, DFT's layers rebuild the face or react, so their saturation is unsure, and a real face may go on reacting."}], "agreement": {"margin": 25.0, "RPBE against optB88-vdW": {"on_each_member's_sign": {"agree": 5, "disagree": 0}, "on_each_pair's_order": {"agree": 0, "disagree": 0, "too_close_to_tell": 10}, "mean_difference": 125.0, "mean_absolute_difference_as_percent_of_the_mean_size": 25.1, "mean_absolute_difference_in_changes_between_members_as_percent_of_their_mean_size": null}}}, {"quantity": "the width of the film's window of self-limited growth up to 400 °C, in K (25 for each temperature in it)", "methods_and_checks": ["Our own mean-field simulations of thermal ALD on one face of the film, every 25 °C from 50 to 650 °C, with rate constants from plane-wave DFT: rev-vdW-DF2's structures and vibrations, and each functional's single points. Doses are 10 Pa of the precursor for 2 s and 100 Pa of each co-reactant for 10 s. optB88-vdW is close kin to rev-vdW-DF2, and RPBE has no dispersion, which can give a molecule a false barrier to landing. The model has only the film's own surface and buries free carbon only where a quantity says so, so it can miss the decomposition that ends a real window. It assumes that by-products never return, so that an uphill cycle can run, that a dose of Si or B limits itself, and that just one layer of a compound film can react in a cycle, and mixes freely. It also assumes that H and a co-reactant's own species don't crowd the precursor's, though in DFT's layers they do. Many windows rest on that, so a note gives rev-vdW-DF2's value with shared crowding where it differs. Each cycle has its own list of steps, whose choice can change a carbon-bearing precursor's growth hundreds of times, and decide whether there is any. A full layer can jam, since a step's products need their whole size in it, which can give a false lack of growth. Growth can be very sensitive to those sizes: making one residue 7% smaller cut one cycle's a hundredfold, and giving fragments that differ only in H their own sizes, in place of one, moved some onsets by over 200 K, in several functionals alike. Growth counts as the film's where it's near its composition, the precursor doesn't go on depositing with its residues, and no one foreign solid stays favoured, with over one atom a nm² of its foreign elements on the face, through all the doses (in unlimited growth, the precursor's) of the last cycle, or of most of the last ones where they swing. One usually is after some dose, so a real film may be impure. Growth doesn't count as self-limited where a longer dose of the precursor, or of a co-reactant with Al or Zn, was found to raise the deposit steeply, to several layers. All four functionals put every checked deposition from a halide, a carbonyl or RuO4 too far uphill, by about half of its enthalpy's mean size, so a lack of growth, or etching, may be false even where they agree. This model missed our pass mark against published processes (70% of each outcome right, and temperatures within 50 K, better than guessing their median and 75% in order). So did an earlier version, whose cases guided its changes. It ran at its own doses, on flat faces, and is fitted to no case, but wasn't built blind to any. Growth counted, self-limited or not, at any temperature that the paper tried, unless one foreign solid stayed favoured. The figures are rev-vdW-DF2's. Its new cases are too few for a pass. Of 6 processes that grew the metal, it grew it in 3, but all of those are just old cases with one more dose. In 6 that grew an oxide or a nitride, it grew no metal, but nothing else either. For 7 precursors, its temperatures of decomposition were a mean 219 K from the published ones (42% of the absolute temperature; +162 K with its sign), or 120 K (23%; +40 K) if their carbon can become graphite, against 85 K for guessing their median. Many of the published ones are only upper bounds, and one is disputed. On the old cases, which are no test of the changes, it grew the metal in 19 of the 24 that did (RPBE in 4, and rev-vdW-DF2 in 2 if every adsorbate crowds every other), and wrongly in 3 of the 11 that didn't. It was off by 78 K (16%; +58 K) in 18 lowest reported temperatures of growth, against 47 K for guessing, and by 267 K (50%; +255 K) in 8 of decomposition, or 126 K (24%; +37 K) with graphite, against 86 K. Temperatures outside 50 to 650 °C count as those ends, and without graphite 9 of the 15 precursors didn't decompose below 650 °C. Most of the processes that grew the metal burn the ligands of Ru, Rh or Ir, and none confirms the model's growth from a chloride, or of a silicide or an aluminide. The model also missed our pass mark on published processes for Co, Cu, Ni, Pt, W and four nitrides, with no silicide or aluminide among them. They were listed beforehand, but the model was then changed after runs on closely related cycles, and a few weren't calculated. In rev-vdW-DF2 it grew the metal in 13 of 15 that did (7 if every adsorbate crowds every other, and 4 in RPBE), though two of those were only a Cu precursor's own decomposition. The count stayed at 13 until more of nitrogen's steps were added, which made it 14, but that came after these results had been seen, so the gain is no test. It grew the metal in just 2 of 12 more that had been set aside as poorer tests. It grew a conducting nitride in 2 of 10 that did, and only from 450 °C. Of 28 that gave an oxide, another nitride or nothing, it wrongly grew the conductor in 11 (4 with that crowding), and nothing in 14. With O₂ or O₃ as the only co-reactant, all 12 processes of Co, Cu, Ni and W really gave oxides, but it gave the metal in 7. It was off by a mean 122 K (23% of the absolute temperature; +89 K with its sign) in 11 lowest reported temperatures of growth, most of all on the nitrides, against 79 K for guessing their median. In 11 temperatures of decomposition, many only bounds and none on Cu or Ni, it was off by 264 K (51%; +264 K), or 135 K (26%; +84 K) with graphite, against 66 K. Those figures count as 650 °C the 2 that didn't grow below that, and the 7 that didn't decompose (1 with graphite)."], "members": [{"member": "Si2Cl6 and then H2", "note": "Any metal from the precursor by itself grows at this compound face's rates, though it would soon cover the face, so such growth may be false. TaI4 leaves as fast as its vapour pressure in the model allows at 150 °C in rev-vdW-DF2; 125 to 150 °C in r²SCAN+rVV10; 200 °C in optB88-vdW. That rate is an upper bound, and the pressure can be several powers of ten off, so any etching, onset or end of growth there is unsure. In rev-vdW-DF2 TaI5's dose is over 10,000 times its vapour pressure at 50 °C, so it would probably just condense there. The model doesn't let it, so any growth there may be false. In rev-vdW-DF2 at 350 to 400 °C a dose converts or removes nearly all of the main solid in the one layer within reach, so with a deeper reach it might go on.", "rev-vdW-DF2": 0.0, "r²SCAN+rVV10": 0.0, "optB88-vdW": 0.0, "RPBE": 0.0}, {"member": "Si2H6", "note": "Any metal from the precursor by itself grows at this compound face's rates, though it would soon cover the face, so such growth may be false. TaI4 leaves as fast as its vapour pressure in the model allows at 150 to 200 °C in rev-vdW-DF2; 125 to 200 °C in r²SCAN+rVV10; 200 to 275 °C in optB88-vdW. That rate is an upper bound, and the pressure can be several powers of ten off, so any etching, onset or end of growth there is unsure. In rev-vdW-DF2 TaI5's dose is over 10,000 times its vapour pressure at 50 °C, so it would probably just condense there. The model doesn't let it, so any growth there may be false. Whether the film grows up to 400 °C in rev-vdW-DF2 is reversed if a metal atom can join or leave the film with one halogen, as at a kink. In rev-vdW-DF2 at 250 to 400 °C a dose converts or removes nearly all of the main solid in the one layer within reach, so with a deeper reach it might go on. Near or below the simulated amounts of Si*, DFT's layers rebuild the face or react, so their saturation is unsure, and a real face may go on reacting.", "rev-vdW-DF2": 0.0, "r²SCAN+rVV10": 0.0}, {"member": "Si3H8", "note": "With shared crowding, 125 K. Any metal from the precursor by itself grows at this compound face's rates, though it would soon cover the face, so such growth may be false. TaI4 leaves as fast as its vapour pressure in the model allows at 150 to 200 °C in rev-vdW-DF2; 125 to 200 °C in r²SCAN+rVV10; 200 to 275 °C in optB88-vdW. That rate is an upper bound, and the pressure can be several powers of ten off, so any etching, onset or end of growth there is unsure. In rev-vdW-DF2 TaI5's dose is over 10,000 times its vapour pressure at 50 °C, so it would probably just condense there. The model doesn't let it, so any growth there may be false. Whether the film grows up to 400 °C in rev-vdW-DF2 is reversed if a metal atom can join or leave the film with one halogen, as at a kink. In rev-vdW-DF2 at 250 to 400 °C a dose converts or removes nearly all of the main solid in the one layer within reach, so with a deeper reach it might go on. Near or below the simulated amounts of Si*, DFT's layers rebuild the face or react, so their saturation is unsure, and a real face may go on reacting.", "rev-vdW-DF2": 0.0, "r²SCAN+rVV10": 0.0}, {"member": "SiCl4 and then H2", "note": "Any metal from the precursor by itself grows at this compound face's rates, though it would soon cover the face, so such growth may be false. TaI4 leaves as fast as its vapour pressure in the model allows at 150 °C in rev-vdW-DF2; 125 to 150 °C in r²SCAN+rVV10; 200 °C in optB88-vdW. That rate is an upper bound, and the pressure can be several powers of ten off, so any etching, onset or end of growth there is unsure. In rev-vdW-DF2 TaI5's dose is over 10,000 times its vapour pressure at 50 °C, so it would probably just condense there. The model doesn't let it, so any growth there may be false. In rev-vdW-DF2 at 350 to 400 °C a dose converts or removes nearly all of the main solid in the one layer within reach, so with a deeper reach it might go on.", "rev-vdW-DF2": 0.0, "r²SCAN+rVV10": 0.0, "optB88-vdW": 0.0, "RPBE": 0.0}, {"member": "SiH2Cl2", "note": "Any metal from the precursor by itself grows at this compound face's rates, though it would soon cover the face, so such growth may be false. TaI4 leaves as fast as its vapour pressure in the model allows at 150 to 200 °C in rev-vdW-DF2; 125 to 200 °C in r²SCAN+rVV10; 175 to 275 °C in optB88-vdW. That rate is an upper bound, and the pressure can be several powers of ten off, so any etching, onset or end of growth there is unsure. In rev-vdW-DF2 TaI5's dose is over 10,000 times its vapour pressure at 50 °C, so it would probably just condense there. The model doesn't let it, so any growth there may be false. Whether the film grows up to 400 °C in rev-vdW-DF2 is reversed if a metal atom can join or leave the film with one halogen, as at a kink. In rev-vdW-DF2 at 250 to 400 °C a dose converts or removes nearly all of the main solid in the one layer within reach, so with a deeper reach it might go on. Near or below the simulated amounts of SiCl*, DFT's layers rebuild the face or react, so their saturation is unsure, and a real face may go on reacting.", "rev-vdW-DF2": 0.0, "r²SCAN+rVV10": 0.0, "optB88-vdW": 0.0, "RPBE": 0.0}, {"member": "SiH2I2", "note": "Any metal from the precursor by itself grows at this compound face's rates, though it would soon cover the face, so such growth may be false. TaI4 leaves as fast as its vapour pressure in the model allows at 150 to 200 °C in rev-vdW-DF2; 125 to 200 °C in r²SCAN+rVV10; 175 to 275 °C in optB88-vdW. That rate is an upper bound, and the pressure can be several powers of ten off, so any etching, onset or end of growth there is unsure. In rev-vdW-DF2 TaI5's dose is over 10,000 times its vapour pressure at 50 °C, so it would probably just condense there. The model doesn't let it, so any growth there may be false. Whether the film grows up to 400 °C in rev-vdW-DF2 is reversed if a metal atom can join or leave the film with one halogen, as at a kink. In rev-vdW-DF2 at 250 to 400 °C a dose converts or removes nearly all of the main solid in the one layer within reach, so with a deeper reach it might go on. Near or below the simulated amounts of Si*, DFT's layers rebuild the face or react, so their saturation is unsure, and a real face may go on reacting.", "rev-vdW-DF2": 0.0, "r²SCAN+rVV10": 0.0, "optB88-vdW": 0.0, "RPBE": 0.0}, {"member": "SiH3CH3", "note": "Any metal from the precursor by itself grows at this compound face's rates, though it would soon cover the face, so such growth may be false. At 650 °C in rev-vdW-DF2 the deposit rises in step with the precursor's dose, though the precursor alone deposits almost nothing. That run has only the shared steps, and may crowd the precursor's own O, N or Si differently, so either result may be false. TaI4 leaves as fast as its vapour pressure in the model allows at 150 °C in rev-vdW-DF2; 125 °C in r²SCAN+rVV10; 200 to 225 °C in optB88-vdW. That rate is an upper bound, and the pressure can be several powers of ten off, so any etching, onset or end of growth there is unsure. In rev-vdW-DF2 TaI5's dose is over 10,000 times its vapour pressure at 50 °C, so it would probably just condense there. The model doesn't let it, so any growth there may be false. In rev-vdW-DF2 at 300 to 400 °C a dose converts or removes nearly all of the main solid in the one layer within reach, so with a deeper reach it might go on. Near or below the simulated amounts of I* and Si*, DFT's layers rebuild the face or react, so their saturation is unsure, and a real face may go on reacting.", "rev-vdW-DF2": 0.0, "r²SCAN+rVV10": 0.0, "optB88-vdW": 0.0}, {"member": "SiH3Cl", "note": "With shared crowding, 75 K. Any metal from the precursor by itself grows at this compound face's rates, though it would soon cover the face, so such growth may be false. TaI4 leaves as fast as its vapour pressure in the model allows at 150 to 200 °C in rev-vdW-DF2; 125 to 200 °C in r²SCAN+rVV10; 200 to 275 °C in optB88-vdW. That rate is an upper bound, and the pressure can be several powers of ten off, so any etching, onset or end of growth there is unsure. In rev-vdW-DF2 TaI5's dose is over 10,000 times its vapour pressure at 50 °C, so it would probably just condense there. The model doesn't let it, so any growth there may be false. Whether the film grows up to 400 °C in rev-vdW-DF2 is reversed if a metal atom can join or leave the film with one halogen, as at a kink. In rev-vdW-DF2 at 250 to 400 °C a dose converts or removes nearly all of the main solid in the one layer within reach, so with a deeper reach it might go on. Near or below the simulated amounts of Si* and SiCl*, DFT's layers rebuild the face or react, so their saturation is unsure, and a real face may go on reacting.", "rev-vdW-DF2": 0.0, "r²SCAN+rVV10": 0.0}, {"member": "SiH3N(CH3)2", "note": "Any metal from the precursor by itself grows at this compound face's rates, though it would soon cover the face, so such growth may be false. At 650 °C in rev-vdW-DF2 the deposit rises in step with the precursor's dose, though the precursor alone deposits almost nothing. That run has only the shared steps, and may crowd the precursor's own O, N or Si differently, so either result may be false. TaI4 leaves as fast as its vapour pressure in the model allows at 150 to 175 °C in rev-vdW-DF2; 125 °C in r²SCAN+rVV10; 200 to 250 °C in optB88-vdW. That rate is an upper bound, and the pressure can be several powers of ten off, so any etching, onset or end of growth there is unsure. In rev-vdW-DF2 TaI5's dose is over 10,000 times its vapour pressure at 50 °C, so it would probably just condense there. The model doesn't let it, so any growth there may be false. In rev-vdW-DF2 at 325 to 400 °C a dose converts or removes nearly all of the main solid in the one layer within reach, so with a deeper reach it might go on. Near or below the simulated amounts of N* and Si*, DFT's layers rebuild the face or react, so their saturation is unsure, and a real face may go on reacting.", "rev-vdW-DF2": 0.0, "r²SCAN+rVV10": 0.0, "optB88-vdW": 0.0}, {"member": "SiH4", "note": "Any metal from the precursor by itself grows at this compound face's rates, though it would soon cover the face, so such growth may be false. TaI4 leaves as fast as its vapour pressure in the model allows at 150 to 200 °C in rev-vdW-DF2; 125 to 200 °C in r²SCAN+rVV10; 200 to 275 °C in optB88-vdW. That rate is an upper bound, and the pressure can be several powers of ten off, so any etching, onset or end of growth there is unsure. In rev-vdW-DF2 TaI5's dose is over 10,000 times its vapour pressure at 50 °C, so it would probably just condense there. The model doesn't let it, so any growth there may be false. Whether the film grows up to 400 °C in rev-vdW-DF2 is reversed if a metal atom can join or leave the film with one halogen, as at a kink. In rev-vdW-DF2 at 250 to 400 °C a dose converts or removes nearly all of the main solid in the one layer within reach, so with a deeper reach it might go on. Near or below the simulated amounts of Si*, DFT's layers rebuild the face or react, so their saturation is unsure, and a real face may go on reacting.", "rev-vdW-DF2": 0.0, "r²SCAN+rVV10": 0.0}, {"member": "SiH4 and then H2", "note": "With shared crowding, 25 K. Any metal from the precursor by itself grows at this compound face's rates, though it would soon cover the face, so such growth may be false. TaI4 leaves as fast as its vapour pressure in the model allows at 150 to 200 °C in rev-vdW-DF2; 125 to 200 °C in r²SCAN+rVV10; 200 to 275 °C in optB88-vdW. That rate is an upper bound, and the pressure can be several powers of ten off, so any etching, onset or end of growth there is unsure. In rev-vdW-DF2 TaI5's dose is over 10,000 times its vapour pressure at 50 °C, so it would probably just condense there. The model doesn't let it, so any growth there may be false. Whether the film grows up to 400 °C in rev-vdW-DF2 is reversed if a metal atom can join or leave the film with one halogen, as at a kink. In rev-vdW-DF2 at 250 to 400 °C a dose converts or removes nearly all of the main solid in the one layer within reach, so with a deeper reach it might go on. Near or below the simulated amounts of Si*, DFT's layers rebuild the face or react, so their saturation is unsure, and a real face may go on reacting.", "rev-vdW-DF2": 0.0, "r²SCAN+rVV10": 0.0}, {"member": "SiHCl3 and then H2", "note": "Any metal from the precursor by itself grows at this compound face's rates, though it would soon cover the face, so such growth may be false. TaI4 leaves as fast as its vapour pressure in the model allows at 150 °C in rev-vdW-DF2; 125 to 150 °C in r²SCAN+rVV10; 200 °C in optB88-vdW. That rate is an upper bound, and the pressure can be several powers of ten off, so any etching, onset or end of growth there is unsure. In rev-vdW-DF2 TaI5's dose is over 10,000 times its vapour pressure at 50 °C, so it would probably just condense there. The model doesn't let it, so any growth there may be false. In rev-vdW-DF2 at 300 to 400 °C a dose converts or removes nearly all of the main solid in the one layer within reach, so with a deeper reach it might go on. Near or below the simulated amounts of Cl*, DFT's layers rebuild the face or react, so their saturation is unsure, and a real face may go on reacting.", "rev-vdW-DF2": 0.0, "r²SCAN+rVV10": 0.0, "optB88-vdW": 0.0, "RPBE": 0.0}]}]}